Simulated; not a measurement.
{"formula": "CsTiAt3", "space_group": "P6_3/mmc", "property": "effective masses", "method": {"name": "r²SCAN+rVV10 without spin–orbit coupling or phonons, as the bare bands' conductivity masses, averaged over each edge's carriers at 300 K", "program": "The DFT code and BoltzTraP2 26.3.1", "known_error": "We have no test on magnets or on bands as narrow as its electrons', whose masses depend strongly on the functional, and whose real carriers often hop as small polarons."}, "notes": ["A carrier's mass is the harmonic mean over directions.", "The distance to the next band is the least at one k-point, among the states within 0.1 eV of the edge.", "The masses are averaged over magnetic domains.", "Spin–orbit coupling on its heavy atoms can change the masses markedly.", "The moments are held in their order, which a real crystal may have lost at 300 K. Another order, even of nearly the same energy, can halve or double a heavy mass.", "The remaining notes are on the crystal's structure and ground state.", "Nearly all the compounds of At from which the hull is built are copies of like elements' compounds, so a missing competing phase is likelier than usual.", "Spin–orbit coupling, left out unless a result names it, is strong in At. In our r²SCAN tests it raised four astatides' formation energies by 0.2 eV per At atom, lowered KAtF₄'s by as much, and narrowed the astatides' gaps by up to 0.9 eV.", "Without a U, the gap in r²SCAN+rVV10 of a compound with moments on an open d shell can be several times too narrow.", "r²SCAN+rVV10 can choose the wrong magnetic order, or give one to a crystal that really has none."], "caution": "Some of these results are doubtful; see the notes after them.", "structure": {"cell": {"a": 8.389, "c": 6.884}, "sites": [["Cs", "2c", "1/3", "2/3", 0.25], ["Ti", "2a", 0, 0, 0], ["At", "6h", 0.8314, 0.6628, 0.25]], "relaxed_in": "r²SCAN+rVV10", "starting_structure": "a guess, made by putting other elements into another crystal's structure, with its cell estimated from like compounds, by learned potentials and a fit to DFT's volumes"}, "values": {"electron_mass_mₑ": 3.0, "electron_masses_by_direction_mₑ": {"in the ab plane": 2.1, "along c": 17}, "electron_density_of_states_mass_mₑ": 3.2, "effective_density_of_conduction_states_at_300_K_per_cm3": 1.4e+20, "distance_to_the_next_conduction_band_of_its_spin_eV": 0.0, "hole_mass_mₑ": 2.9, "hole_masses_by_direction_mₑ": {"in the ab plane": 4.0, "along c": 1.9}, "hole_density_of_states_mass_mₑ": 3.9, "effective_density_of_valence_states_at_300_K_per_cm3": 1.9e+20, "distance_to_the_next_valence_band_of_its_spin_eV": 0.0}, "ground_state": {"method": "r²SCAN+rVV10", "program": "dft", "energy_above_hull_meV_per_atom": 0, "magnetic_order": "antiferromagnetic"}, "notes_on_the_results": {"notes": ["HSE06 puts a band edge in another valley, so the masses may differ from these.", "The gap of these bands, 0.80 eV, is well under HSE06's, 2.26, but HSE06 can overstate the gaps of such compounds, so either may be the nearer.", "The magnetic cell is twice as large as the crystal's primitive cell. That folds the bands, so the next band can be the same one, brought from another wavevector.", "The remaining notes are on the crystal's structure and ground state.", "A non-collinear magnetic order, of which none was calculated, is likely to be lower.", "In its magnetic order, a distortion shifts atoms by up to 0.02 Å, which is averaged out in the structure that is given.", "The ground state's band edges weren't searched for again with spin–orbit coupling, so its gap with that may be too wide."]}, "run_times": {"this_property": ["r²SCAN+rVV10 single point with band energies, 5 runs (20 atoms, 48 k-points, spin-polarised): from 3.0 min (bands at 22 k-points) to 16 min (bands at 117 k-points) on 16 vCPUs (Intel Xeon), summing to 52 min.", "BoltzTraP2, band interpolation and Boltzmann transport (20 atoms, 12 bands, 362 irreducible k-points): 3 s on 4 vCPUs (AMD EPYC).", "Together these used 14 vCPU-hours."]}}